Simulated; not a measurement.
{"formula": "ZrTaSn", "space_group": "P4/nmm", "property": "plasma frequency and Fermi velocity", "method": {"name": "r²SCAN", "program": "The DFT code and BoltzTraP2 26.3.1", "known_error": "In our tests on 28 metals, its plasma frequencies missed the measured ones by 13% in the median and were mostly too high, most of all in the magnets Fe and FeSn, at 1.7 and 2.6 times the measured."}, "notes": ["BoltzTraP2 interpolated the bands from 400 irreducible k-points. The sums over the Fermi surface are at 300 K, without spin–orbit coupling. The plasma frequency is Drude's, unscreened. All electrons are taken to have one mean free path λ, which isn't calculated. Correlations that make electrons heavier are left out."], "values": {"plasma_frequency_eV": 3.86, "rms_fermi_velocity_1e5_m_per_s": 5.05, "resistivity_times_mean_free_path_1e-16_ohm_m2": 18.7, "lowest_plasma_frequency_eV": 2.59, "highest_plasma_frequency_eV": 4.36, "resistivity_times_mean_free_path_along_best_axis_1e-16_ohm_m2": 15.7, "resistivity_times_mean_free_path_along_worst_axis_1e-16_ohm_m2": 30.1}, "structure": {"origin_choice": 2, "cell": {"a": 4.009, "c": 7.888}, "sites": [["Zr", "2c", 0.25, 0.25, 0.3595], ["Ta", "2a", 0.75, 0.25, 0], ["Sn", "2c", 0.25, 0.25, 0.7342]], "relaxed_in": "r²SCAN", "starting_structure": "a guess, made by putting other elements into a known structure and scaling its cell"}, "ground_state": {"method": "r²SCAN", "program": "dft", "energy_above_hull_meV_per_atom": 41, "magnetic_order": "none"}, "notes_on_the_results": {"notes": ["The plasma frequency is 4.36 eV in the ab plane and 2.59 along c, with a root mean square of 3.86. On their own k-mesh, these sums have 0.47 states per eV and atom at the Fermi level.", "The resistivity times λ is 15.7 × 10⁻¹⁶ Ω m² in the ab plane and 30.1 along c, with a harmonic mean of 18.7."]}, "run_times": {"this_property": ["r²SCAN single point with band energies, 2 runs (6 atoms, 384 k-points): 17 s (bands at 72 k-points) and 27 s (bands at 160 k-points) on 4 vCPUs (Intel Xeon).", "r²SCAN single point with band energies, 3 runs (6 atoms, 384 k-points): from 8 s (bands at 400 k-points) to 13 s (bands at 320 k-points) on 16 vCPUs, summing to 29 s.", "BoltzTraP2, band interpolation and Boltzmann transport, 3 runs (6 atoms): from 5 s (4 bands, 72 irreducible k-points) to 7 s (5 bands, 400 irreducible k-points) on 4 vCPUs (AMD EPYC), summing to 18 s.", "Together these used 12 vCPU-minutes."]}}